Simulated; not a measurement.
{"subject": "Segregation of Ga to the (11-21)[1-100] symmetric tilt boundary of Ru (hcp)", "series": ["Guests at the (11-21)[1-100] symmetric tilt boundary of Ru (hcp), in which the guest changes", "Ga at the grain boundaries of Ru (hcp), in which the boundary changes", "Ga at the (11-21)[1-100] symmetric tilt boundary of hcp metals, in which the host changes"], "method": "Plane-wave PAW r²SCAN, at a cutoff of 450 eV, with no spin–orbit coupling, zero-point energy or entropy. The periodic cell has 160 sites and one guest for every 0.84 nm² of the boundary, 9.4 Å from its images. Its size is fixed, and its second boundary, whose atoms are held, is 12.9 Å away. The learned potential PET-MAD proposed forms at the boundary from 21 starts. r²SCAN relaxed 6 of those forms, mostly the likeliest to be lowest. The perfect crystal, in a cell of 96 sites, was searched likewise. The starts had the guest both on sites and in holes, and an atom that it replaces goes to the perfect crystal. A guest beside a vacancy wasn't tried, and a large one may lie lower there. Relaxations ran to 0.015 eV/Å, looser than the program's default, on 5 k-points with a Gaussian smearing of 0.25 eV. Each energy is a single point on 29 k-points, at a smearing of 0.15 eV, with a search for lower electronic states, extrapolated to no smearing. In those the program solves a few k-points and interpolates to the rest, which isn't its default, and the search's trials take a coarser mesh. The other cells' meshes are about as dense. The other methods are such single points on r²SCAN's lowest structures, scaled to their own volume of Ru: PBEsol (360 eV, lengths × 0.9954) and RPBE (360 eV, lengths × 1.0116). Neighbours are an element's atoms up to 1.25 times as far as its nearest. A segregation energy is a form's energy less that of the guest's lowest form in the perfect crystal, so a negative one means that the boundary binds it. Whether the guest would dissolve or precipitate isn't tested.", "known_errors": "In our tests on 14 cases in metals, twice the area moved the lowest segregation energy by 0.04 eV on average (6% of the mean size, and at most 0.20 eV), and the change in the work of separation by 0.05 eV on average (5% of the mean size, and at most 0.39 eV). Harder searches on other potentials found a form over 0.05 eV lower, in the bulk or at the boundary, in none of 40 random cases, and on the faces in 1 of 40.", "lab_check": "This sort missed its lab check, of segregation energies in metals. Differences between guests' enthalpies in one metal were off by 0.43 eV, or 139% of their measured size. The median of three of our higher-energy boundaries stood for a polycrystal. Ours is the lowest site's energy at 0 K, while a measurement is made hot, and averages over many sites.", "clean_boundary": {"method": "r²SCAN", "crystal": "hcp", "disorientation_deg": 35.21, "energy_J_m2": 0.995, "excess_volume_A": 0.05, "work_of_separation_J_m2": 6.13, "roomiest_hole_radius_A": 1.89, "roomiest_hole_radius_in_the_bulk_A": 1.89, "repeat_in_coincidence_cells": 1, "found_by": "A search of 2,897 trials on interatomic potentials, ranked by the learned PET-MAD, varied the grains' slide, the boundary's number of atoms and its repeat, at the crystal's composition. r²SCAN relaxed the lowest candidates, and this is the lowest of those that ended soundly, or the simplest that ties with it."}, "in_the_perfect_crystal": [{"form": "in place of Ru", "r²SCAN": {"site_without_the_guest": {"neighbours": "12 Ru at a mean 2.67 Å", "Voronoi_volume_A3": 13.5}, "guest_to_neighbours_A": {"Ru": [2.67, 2.67, 2.67, 2.67, 2.67, 2.67, 2.73, 2.73, 2.73, 2.73, 2.73, 2.73]}, "guest_Voronoi_volume_A3": 13.9, "largest_move_of_the_host_A": 0.03, "guest_Bader_charge_e": 0.44}}], "at_the_boundary": [{"form": "in place of Ru, 0.7 Å from the plane", "such_places_per_nm2": 9.55, "r²SCAN": {"site_without_the_guest": {"neighbours": "12 Ru at a mean 2.71 Å", "Voronoi_volume_A3": 13.7}, "guest_to_neighbours_A": {"Ru": [2.53, 2.55, 2.58, 2.62, 2.69, 2.69, 2.7, 2.71, 2.72, 2.85, 2.96, 3.07]}, "guest_Voronoi_volume_A3": 13.9, "largest_move_of_the_host_A": 0.08, "guest_Bader_charge_e": 0.43}}, {"form": "in place of Ru, 1.3 Å from the plane (the roomiest site)", "such_places_per_nm2": 9.55, "r²SCAN": {"site_without_the_guest": {"neighbours": "12 Ru at a mean 2.70 Å", "Voronoi_volume_A3": 13.7}, "guest_to_neighbours_A": {"Ru": [2.55, 2.56, 2.57, 2.65, 2.67, 2.67, 2.71, 2.71, 2.75, 2.76, 2.97, 3.18]}, "guest_Voronoi_volume_A3": 14.0, "largest_move_of_the_host_A": 0.14, "guest_Bader_charge_e": 0.44}}, {"form": "in place of Ru, on the plane", "such_places_per_nm2": 4.77, "r²SCAN": {"site_without_the_guest": {"neighbours": "12 Ru at a mean 2.70 Å", "Voronoi_volume_A3": 13.7}, "guest_to_neighbours_A": {"Ru": [2.54, 2.54, 2.6, 2.6, 2.64, 2.64, 2.74, 2.74, 2.8, 2.8, 2.94, 2.95]}, "guest_Voronoi_volume_A3": 13.9, "largest_move_of_the_host_A": 0.09, "guest_Bader_charge_e": 0.41}}, {"form": "in place of Ru, 1.9 Å from the plane", "such_places_per_nm2": 9.55, "r²SCAN": {"site_without_the_guest": {"neighbours": "12 Ru at a mean 2.68 Å", "Voronoi_volume_A3": 13.6}, "guest_to_neighbours_A": {"Ru": [2.56, 2.62, 2.62, 2.67, 2.67, 2.68, 2.69, 2.72, 2.72, 2.74, 2.92, 2.94]}, "guest_Voronoi_volume_A3": 13.9, "largest_move_of_the_host_A": 0.24, "guest_Bader_charge_e": 0.43}}, {"form": "in place of Ru, 2.6 Å from the plane (the tightest site)", "such_places_per_nm2": 9.55, "r²SCAN": {"site_without_the_guest": {"neighbours": "12 Ru at a mean 2.67 Å", "Voronoi_volume_A3": 13.4}, "guest_to_neighbours_A": {"Ru": [2.64, 2.66, 2.66, 2.66, 2.67, 2.69, 2.69, 2.7, 2.73, 2.74, 2.75, 2.78]}, "guest_Voronoi_volume_A3": 13.8, "largest_move_of_the_host_A": 0.1, "guest_Bader_charge_e": 0.43}}, {"form": "in place of Ru, 3.2 Å from the plane", "such_places_per_nm2": 9.55, "r²SCAN": {"site_without_the_guest": {"neighbours": "12 Ru at a mean 2.67 Å", "Voronoi_volume_A3": 13.4}, "guest_to_neighbours_A": {"Ru": [2.63, 2.64, 2.64, 2.65, 2.67, 2.7, 2.71, 2.71, 2.72, 2.73, 2.73, 2.78]}, "guest_Voronoi_volume_A3": 13.8, "guest_Bader_charge_e": 0.44}}], "cohesion": {"method": "The cell is parted at the weakest cut that was found for the clean boundary (others may be as weak) by 13 Å of vacuum, with a dipole correction, and relaxed. The change in the work of separation is the guest's energy on the faces less that in its lowest form at the boundary (Rice and Wang's measure), so a positive one strengthens it and a negative one embrittles it. This is ideal brittle parting, with no plasticity, and it matters only as far as the guest gathers there. r²SCAN relaxed 3 of the potential's forms on the faces.", "lab_check": "This sort passed its lab check, of the sign of a guest's effect on cohesion in metals. Most of those measurements are loose, and the size of the change is unchecked.", "doubts": ["Some of these results are doubtful; see the notes after them."], "with_the_guest_in_its_lowest_form_on_or_just_under_either_face": {"form": "added, 0.7 Å beyond the outermost plane of a face", "r²SCAN": {"guest_to_neighbours_A": {"Ru": [2.61, 2.62, 2.62, 2.63, 2.64, 2.69]}, "largest_move_of_the_host_A": 0.07, "guest_Bader_charge_e": 0.2, "change_in_work_function_eV": 0.13, "segregation_energy_eV": -2.01}, "change_in_work_of_separation_eV_per_guest": {"r²SCAN": -1.38, "PBEsol": -1.49, "RPBE": -1.32}, "at_this_coverage": {"r²SCAN": {"J_m2": -0.26, "percent_of_the_clean_work": -4.3}}, "agreement": "The methods agree on the sign. In r²SCAN, PBEsol and RPBE it lowers the work of separation of the boundary. They span 0.17 eV, or 11% of the largest."}, "with_the_guest_left_where_that_cut_finds_it": {"form": "in place of Ru, in the outermost plane of a face", "r²SCAN": {"site_without_the_guest": {"neighbours": "6 Ru at a mean 2.59 Å"}, "guest_to_neighbours_A": {"Ru": [2.59, 2.6, 2.61, 2.63, 2.63, 2.7]}, "largest_move_of_the_host_A": 0.06, "guest_Bader_charge_e": 0.22, "change_in_work_function_eV": 0.08, "segregation_energy_eV": -2.0}, "change_in_work_of_separation_eV_per_guest": {"r²SCAN": -1.38, "PBEsol": -1.49, "RPBE": -1.31}, "at_this_coverage": {"r²SCAN": {"J_m2": -0.26, "percent_of_the_clean_work": -4.3}}, "agreement": "The methods agree on the sign. In r²SCAN, PBEsol and RPBE it lowers the work of this parting, which isn't the easiest. They span 0.18 eV, or 12% of the largest."}, "notes_on_the_results": {"doubts": ["In r²SCAN, on the faces, the cell without the guest is magnetic, which may be an artefact."]}}, "structure": {"about": "The lowest form at the boundary, relaxed in r²SCAN, in Å, from the guest outwards. The boundary is normal to z.", "cell": [[9.367, 0.0, 0.0], [-4.684, 8.943, 0.0], [0.0, 0.0, 25.881]], "atoms": "Ga 0.00 0.00 0.00; Ru -2.14 -0.01 1.34; Ru 1.40 2.03 -0.66; Ru 1.26 -2.15 0.66; Ru 2.24 -0.45 -1.28; Ru -0.97 1.62 -1.91; Ru 0.25 -0.42 2.65; Ru -1.12 2.36 0.70; Ru -0.96 -2.46 -0.60; Ru -0.14 -0.84 -2.59; Ru -2.50 -0.47 -1.30; Ru 2.59 0.00 1.43; Ru 1.11 2.04 2.01; Ru -1.25 -2.43 2.03; Ru 1.41 1.18 -3.20; Ru 1.38 -2.86 -1.92; Ru -1.25 1.62 3.28; Ru -3.28 2.00 -0.66; Ru -3.44 -2.15 0.67; Ru -0.11 4.01 -1.24; Ru 1.09 -2.85 3.29; Ru 3.72 1.61 -1.92; Ru 3.72 -2.46 -0.63; Ru -2.06 -0.82 3.93; Ru -3.58 2.03 2.01; Ru 4.61 0.00 -0.03; Ru 2.19 -1.25 -3.85; Ru -0.93 0.78 -4.50; Ru -0.93 -3.29 -3.20; Ru 3.43 -2.44 2.04; Ru -3.27 1.19 -3.21; Ru -2.49 -1.26 -3.86; Ru 2.62 -0.82 3.94; Ru 1.06 1.21 4.58; Ru 2.20 3.63 -2.56; Ru 2.26 4.47 -0.04; Ru -0.15 3.22 -3.85; Ru 3.43 1.63 3.30; Ru -2.43 4.47 -0.04; Ru -2.49 3.64 -2.57; Ru -4.43 -0.42 2.62; Ru -2.10 4.04 2.63; Ru 4.55 -0.83 -2.54; Ru 0.28 -1.23 5.21; Ru 0.28 3.66 3.93; Ru -0.14 -1.66 -5.13; Ru -1.28 -3.27 4.58; Ru 3.76 0.78 -4.50; Ru 3.76 -3.28 -3.19; Ru -3.62 1.20 4.57; Ru 1.41 0.37 -5.79; Ru 1.42 -3.70 -4.51; Ru -1.28 0.79 5.87; Ru 2.20 2.81 -5.14; Ru -5.80 2.34 0.71; Ru -2.48 2.81 -5.15; Ru -4.79 4.03 -1.25; Ru -2.06 3.23 5.22; Ru -4.48 4.47 1.41; Ru 3.40 -3.27 4.58; Ru -3.27 0.37 -5.79; Ru 2.62 3.23 5.23; Ru 4.91 -4.46 1.42; Ru 3.41 0.79 5.88; Ru -0.14 2.41 -6.42; Ru -4.40 3.65 3.93; Ru -4.83 3.21 -3.85; Ru 6.07 -2.88 -1.93; Ru 1.06 -3.68 5.88; Ru -2.06 -1.65 6.52; Ru 4.54 -1.66 -5.15; Ru 2.20 -2.07 -6.42; Ru 0.28 2.82 6.52; Ru -0.92 -0.04 -7.06; Ru -0.93 -4.10 -5.78; Ru -2.48 -2.07 -6.42; Ru 2.62 -1.65 6.52; Ru 5.78 -2.84 3.30; Ru 1.06 0.38 7.16; Ru 4.97 -1.24 5.23; Ru 3.76 -0.03 -7.07; Ru 3.75 -4.10 -5.78; Ru -3.62 0.38 7.16; Ru 0.28 -2.06 7.79; Ru -0.14 -2.48 -7.72; Ru 2.20 2.00 -7.71; Ru -6.79 4.05 2.64; Ru -1.28 -4.09 7.16; Ru -2.48 2.00 -7.71; Ru -4.41 2.82 6.52; Ru -4.83 2.41 -6.42; Ru -2.07 2.41 7.79; Ru 6.09 -3.70 -4.50; Ru 1.42 4.44 -7.06; Ru 1.42 -0.45 -8.37; Ru -1.28 -0.03 8.44; Ru 2.62 2.42 7.79; Ru 3.41 -4.09 7.16; Ru -3.27 4.44 -7.06; Ru -3.26 -0.44 -8.37; Ru 5.75 -3.68 5.88; Ru 3.40 -0.03 8.44; Ru -0.14 1.57 -9.00; Ru 4.54 -2.48 -7.71; Ru 0.28 2.00 9.09; Ru -0.92 4.03 -8.37; Ru 4.96 -2.06 7.79; Ru 1.06 4.45 8.44; Ru -2.06 -2.47 9.09; Ru 2.21 -2.90 -9.00; Ru -0.95 -0.87 -9.65; Ru 2.62 -2.47 9.09; Ru -2.48 -2.90 -9.00; Ru 1.05 -0.44 9.74; Ru -3.62 4.44 8.44; Ru -4.41 2.00 9.09; Ru -4.82 1.57 -9.01; Ru 3.73 -0.87 -9.65; Ru 1.39 3.60 -9.65; Ru -3.63 -0.44 9.74; Ru 2.25 1.18 -10.31; Ru -1.29 4.03 9.74; Ru -2.44 1.18 -10.31; Ru -2.07 1.58 10.38; Ru 0.27 -2.89 10.38; Ru -3.29 3.60 -9.65; Ru 2.61 1.58 10.38; Ru -0.09 -3.29 -10.31; Ru -5.60 4.03 -8.37; Ru 1.40 -1.27 -10.92; Ru -1.26 -0.87 11.02; Ru -0.94 3.20 -10.92; Ru -3.29 -1.27 -10.92; Ru -0.07 0.75 -11.53; Ru 3.43 -0.87 11.02; Ru 1.08 3.60 11.02; Ru 0.23 1.18 11.68; Ru 4.59 -3.29 -10.31; Ru 4.95 -2.89 10.38; Ru -5.97 4.03 9.74; Ru -3.60 3.60 11.02; Ru -2.11 -3.29 11.68; Ru 2.27 -3.72 -11.53; Ru -2.41 -3.72 -11.53; Ru 1.08 -1.27 12.29; Ru -1.10 -1.58 -12.25; Ru 2.57 -3.29 11.68; Ru -4.75 0.75 -11.53; Ru -4.45 1.18 11.68; Ru 1.24 2.89 -12.25; Ru -5.63 3.20 -10.92; Ru -1.26 3.20 12.29; Ru 3.58 -1.58 -12.25; Ru -3.60 -1.27 12.29; Ru -3.44 2.89 -12.25; Ru -2.14 0.75 12.90; Ru 2.55 0.75 12.90; Ru 0.21 -3.72 12.90; Ru -5.94 3.20 12.29; Ru 4.89 -3.72 12.90"}, "run_times": ["relaxations with the learned potential PET-MAD, which propose the guest's sites, 3 runs (96 to 160 atoms): 79 to 178 s each on 16 vCPUs (AMD EPYC, Intel Xeon).", "r²SCAN relaxation, 3 runs (96 to 97 atoms): 79 to 264 s each on 8 vCPUs (AMD EPYC, Intel Xeon).", "r²SCAN single point, with a search for lower electronic states, in the DFT code, 2 runs (96 atoms): 659 to 4,047 s each on 8 vCPUs (AMD EPYC, Intel Xeon).", "PBEsol stresses of the perfect crystal, for its lattice, in the DFT code (2 atoms): 13 s on 16 vCPUs (AMD EPYC).", "PBEsol single point, with a search for lower electronic states, in the DFT code, 2 runs (96 atoms): 295 to 328 s each on 8 vCPUs (AMD EPYC).", "RPBE stresses of the perfect crystal, for its lattice, in the DFT code (2 atoms): 13 s on 16 vCPUs (AMD EPYC).", "RPBE single point, with a search for lower electronic states, in the DFT code, 2 runs (96 atoms): 255 to 539 s each on 8 vCPUs (AMD EPYC, Intel Xeon).", "r²SCAN relaxation, 3 runs (160 atoms): 11 to 89 s each on one H200.", "r²SCAN relaxation, 7 runs (160 atoms): 205 to 483 s each on 16 vCPUs (AMD EPYC, Intel Xeon).", "r²SCAN single point, with a search for lower electronic states, in the DFT code, 3 runs (160 atoms): 60 to 249 s each on one H200.", "r²SCAN single point, with a search for lower electronic states, in the DFT code, 6 runs (160 atoms): 1,097 to 2,592 s each on 16 vCPUs (AMD EPYC, AMD EPYC 9755, Intel Xeon, Intel Xeon 6975P-C).", "PBEsol single point, with a search for lower electronic states, in the DFT code, 3 runs (160 to 161 atoms): 31 to 44 s each on one H100.", "PBEsol single point, with a search for lower electronic states, in the DFT code, 2 runs (160 atoms): 25 to 104 s each on one H200.", "RPBE single point, with a search for lower electronic states, in the DFT code, 4 runs (160 to 161 atoms): 28 to 60 s each on one H100.", "r²SCAN relaxation, 6 runs (160 to 161 atoms): 33 to 140 s each on one H100.", "r²SCAN single point, with a search for lower electronic states, in the DFT code, 4 runs (160 to 161 atoms): 225 to 335 s each on one H100.", "RPBE single point, with a search for lower electronic states, in the DFT code (160 atoms): 42 s on one H200."]}